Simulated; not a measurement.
{"formula": "Na3GeS3", "space_group": "P2_1/c", "property": "orbital make-up of the electronic states", "method": {"name": "r²SCAN, with Löwdin's projections of the states", "program": "our DFT code", "known_error": "In our tests on 61 crystals, our DFT code and VASP agreed within 0.05 eV on a centre and 1 point on a share nine times in ten, but another choice of orbitals often changes a share by 10 to 60% of itself, and typically moves a centre by 0.1 eV, or by 0.3 for an early metal's d and 0.7 for a metal's p."}, "notes": ["Our DFT code projects the states on free atoms' orbitals, made orthogonal by Löwdin's method, and our own script averages over energy, so counts and shares are approximate.", "A shell's centre is the mean energy of the middle 80% of its filled states, over all its element's atoms, and its marks are the means around their 10% and 90% points. Its count includes its share of the bonds, so a formally empty shell has one too.", "Energies are from the valence-band top, and states are counted down to −17 eV. A shell may have gaps between its marks, so its centre is a mean and needn't be a level. Weight in a distant band can pull a mark far out, and the centre too.", "The shares of the highest filled and the lowest empty state are means over any states that are degenerate with them. Those within 0.3 eV can differ, since a flatter band nearby can outweigh that state.", "The rest of the states lies in shells that aren't named, such as most elements' outer s, or in no orbital, as between the atoms. Most metals' empty p shells aren't projected on, so their neighbours' counts and shares take in part of that weight.", "The remaining notes are on the crystal's structure and ground state.", "The gap in r²SCAN is typically 20 to 30% too narrow, by our tests."], "caution": "The crystal's structure or ground state is in some doubt; see the notes after the results.", "structure": {"cell": {"a": 8.117, "b": 11.35, "c": 7.843, "beta": 119}, "sites": [["Na", "4e", 0.0012, 0.1706, 0.0213], ["Na", "4e", 0.2269, 0.0621, 0.5053], ["Na", "4e", 0.4672, 0.7253, 0.2125], ["Ge", "4e", 0.3369, 0.0094, 0.9617], ["S", "4e", 0.165, 0.6168, 0.2263], ["S", "4e", 0.2544, 0.1952, 0.8683], ["S", "4e", 0.3248, 0.5324, 0.7306]], "relaxed_in": "r²SCAN", "starting_structure": "a guess, made by putting other elements into another crystal's structure, and relaxing or resizing it with learned potentials"}, "values": {"filled_shells": {"Ge 4s": {"electrons_per_atom": 1.2, "centre_eV": -9.39, "lower_mark_eV": -13.5, "upper_mark_eV": -4.9}, "Ge 4p": {"electrons_per_atom": 2.4, "centre_eV": null, "lower_mark_eV": null, "upper_mark_eV": -1.8}, "S 3p": {"electrons_per_atom": 5.0, "centre_eV": -1.81, "lower_mark_eV": -4.1, "upper_mark_eV": -0.7}}, "shares_within_0.3_eV_of_the_valence_band_top_percent": {"S 3p": 76, "Ge 4p": 13, "Ge 4s": 5, "the rest": 6}, "shares_within_0.3_eV_of_the_conduction_band_bottom_percent": {"S 3p": 41, "Ge 4s": 33, "Ge 4p": 2, "the rest": 24}, "shares_of_the_highest_filled_state_percent": {"S 3p": 74, "Ge 4p": 16, "Ge 4s": 5, "the rest": 5}, "shares_of_the_lowest_empty_state_percent": {"S 3p": 40, "Ge 4s": 34, "Ge 4p": 2, "the rest": 25}}, "ground_state": {"method": "r²SCAN", "program": "our DFT code", "energy_above_hull_meV_per_atom": 0, "magnetic_order": "none"}, "notes_on_the_results": {"notes": ["Part of Ge 4p lies far down, among the s bands, which pull its lower mark down to −11.9 eV, and can pull its centre too, which comes out at −5.39 eV, so neither is given as a value.", "The remaining notes are on the crystal's structure and ground state.", "Learned potentials relaxed some other structures of this formula and put them higher, and DFT didn't calculate them, so one may still be lower."]}, "run_times": {"this_property": ["Our DFT code, r²SCAN single point with density of states (28 atoms, 48 k-points, 320-point k-mesh for the density of states): 35 s on 16 vCPUs (AMD EPYC)."]}}